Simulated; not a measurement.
{"formula": "Fr2SrNb2O7", "space_group": "C2/m", "property": "orbital make-up of the electronic states", "method": {"name": "r²SCAN, with Löwdin's projections of the states", "program": "our DFT code", "known_error": "In our tests on 61 crystals, our DFT code and VASP agreed within 0.05 eV on a centre and 1 point on a share nine times in ten, but another choice of orbitals often changes a share by 10 to 60% of itself, and typically moves a centre by 0.1 eV, or by 0.3 for an early metal's d and 0.7 for a metal's p."}, "notes": ["Our DFT code projects the states on free atoms' orbitals, made orthogonal by Löwdin's method, and our own script averages over energy, so counts and shares are approximate.", "A shell's centre is the mean energy of the middle 80% of its filled states, over all its element's atoms, and its marks are the means around their 10% and 90% points. Its count includes its share of the bonds, so a formally empty shell has one too.", "What a shell has below the lowest energy that is counted, as in the 2s bands of N, O and F, is left out, so its count can be short.", "Energies are from the valence-band top, and states are counted down to −12 eV. A shell may have gaps between its marks, so its centre is a mean and needn't be a level. Weight in a distant band can pull a mark far out, and the centre too.", "The shares of the highest filled and the lowest empty state are means over any states that are degenerate with them. Those within 0.3 eV can differ, since a flatter band nearby can outweigh that state.", "The rest of the states lies in shells that aren't named, such as most elements' outer s, or in no orbital, as between the atoms. Most metals' empty p shells aren't projected on, so their neighbours' counts and shares take in part of that weight.", "The empty d shell of Sr is projected on for the shares, and not for the counts.", "The d shell of Sr is wide enough to take in part of the neighbours' states, so its weight in the filled states can be too high.", "The values leave out spin–orbit coupling.", "The remaining notes are on the crystal's structure and ground state.", "Nearly all the compounds of Fr from which the hull is built are copies of like elements' compounds, so a missing competing phase is likelier than usual.", "The gap in r²SCAN is typically 20 to 30% too narrow, by our tests."], "structure": {"cell": {"a": 5.723, "b": 5.717, "c": 12.845, "beta": 102.62}, "sites": [["Fr", "4i", 0.189, 0, 0.3745], ["Sr", "2a", 0, 0, 0], ["Nb", "4i", 0.4037, 0, 0.8347], ["O", "2b", 0, 0.5, 0], ["O", "4i", 0.3467, 0, 0.6876], ["O", "8j", 0.1785, 0.2502, 0.849]], "relaxed_in": "r²SCAN", "starting_structure": "a guess, made by putting other elements into another crystal's structure, with its cell estimated from like compounds, by learned potentials and a fit to DFT's volumes"}, "values": {"filled_shells": {"Nb 4d": {"electrons_per_atom": 2.6, "centre_eV": -3.55, "lower_mark_eV": -5.2, "upper_mark_eV": -2.0}, "O 2p": {"electrons_per_atom": 5.0, "centre_eV": -2.12, "lower_mark_eV": -4.3, "upper_mark_eV": -0.6}}, "shares_within_0.3_eV_of_the_valence_band_top_percent": {"O 2p": 97, "Sr 4d": 1, "the rest": 2}, "shares_within_0.3_eV_of_the_conduction_band_bottom_percent": {"Nb 4d": 89, "O 2p": 8, "Sr 4d": 2, "the rest": 1}, "shares_of_the_highest_filled_state_percent": {"O 2p": 98, "the rest": 2}, "shares_of_the_lowest_empty_state_percent": {"Nb 4d": 91, "O 2p": 6, "Sr 4d": 3}}, "ground_state": {"method": "r²SCAN", "program": "our DFT code", "energy_above_hull_meV_per_atom": 9, "magnetic_order": "none"}, "run_times": {"this_property": ["Our DFT code, r²SCAN single point with density of states, 2 runs (12 atoms, 147 k-points, 980-point k-mesh for the density of states): 14 to 65 s each on 16 vCPUs.", "Of these, the runs added for the analysis of the shells (methods run: r²SCAN) used 17 vCPU-minutes.", "Of these, the runs added for the analysis of the band edges (methods run: r²SCAN) used 3.7 vCPU-minutes.", "A calculation may also rest on runs that weren't added for it."]}}